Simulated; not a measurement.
{"formula": "La3Pd", "space_group": "Pnma", "property": "plasma frequency and Fermi velocity", "method": {"name": "r²SCAN", "program": "The DFT code and BoltzTraP2 26.3.1", "known_error": "In our tests on 28 metals, its plasma frequencies missed the measured ones by 13% in the median and were mostly too high, most of all in the magnets Fe and FeSn, at 1.7 and 2.6 times the measured."}, "notes": ["BoltzTraP2 interpolated the bands from 9620 irreducible k-points. The sums over the Fermi surface are at 300 K, without spin–orbit coupling. The plasma frequency is Drude's, unscreened. All electrons are taken to have one mean free path λ, which isn't calculated. Correlations that make electrons heavier are left out."], "values": {"plasma_frequency_eV": 1.99, "rms_fermi_velocity_1e5_m_per_s": 2.27, "resistivity_times_mean_free_path_1e-16_ohm_m2": 30.2, "lowest_plasma_frequency_eV": 1.89, "highest_plasma_frequency_eV": 2.07, "resistivity_times_mean_free_path_along_best_axis_1e-16_ohm_m2": 28.5, "resistivity_times_mean_free_path_along_worst_axis_1e-16_ohm_m2": 33.5}, "structure": {"cell": {"a": 7.334, "b": 10.387, "c": 6.769}, "sites": [["La", "4c", 0.0211, 0.25, 0.1459], ["La", "8d", 0.1687, 0.061, 0.6717], ["Pd", "4c", 0.3752, 0.25, 0.9223]], "relaxed_in": "r²SCAN", "starting_structure": "a guess, made by putting other elements into another crystal's structure, and relaxing or resizing it with learned potentials"}, "ground_state": {"method": "r²SCAN", "program": "dft", "energy_above_hull_meV_per_atom": 8, "magnetic_order": "none"}, "notes_on_the_results": {"notes": ["The plasma frequency is 2.07 eV along a, 2.02 along b and 1.89 along c, with a root mean square of 1.99. On their own k-mesh, these sums have 0.95 states per eV and atom at the Fermi level.", "The resistivity times λ is 28.5 × 10⁻¹⁶ Ω m² along a, 29.0 along b and 33.5 along c, with a harmonic mean of 30.2."]}, "run_times": {"this_property": ["r²SCAN single point with band energies, 27 runs (16 atoms, 90 k-points): from 19 s (bands at 36 k-points) to 2.2 min (bands at 874 k-points) on 16 vCPUs (AMD EPYC), summing to 40 min.", "BoltzTraP2, band interpolation and Boltzmann transport, 5 runs (16 atoms, 12 bands): from 3 s (36 irreducible k-points) to 13 s (1,310 irreducible k-points) on 4 vCPUs (AMD EPYC), summing to 27 s.", "BoltzTraP2, band interpolation and Boltzmann transport, 2 runs (16 atoms, 12 bands): 40 s (3,458 irreducible k-points) and 5.2 min (9,620 irreducible k-points) on 32 vCPUs (Intel Xeon).", "Together these used 14 vCPU-hours."]}}